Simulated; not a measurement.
{"material": "Pnma BeAl₂O₄(101) on C2/c LaNbO₄(010)", "family": "junctions of semiconductors and insulators", "design": {"substrate": "LaNbO4", "film": "BeAl2O4", "fit": 1}, "method": "One abrupt interface between two stoichiometric slabs in vacuum, at 0 K, with the film strained to the substrate. Indices are on the axes of each space group's standard setting. Each crystal was relaxed beforehand in r²SCAN+rVV10 in VASP. The learned potential PET-MAD ranked its faces and endings, and with D3 chose the arrangement, and but for magnetic metals and some other magnets set the film's thinning and inner displacements and each slab's far face, which DFT holds as they are. r²SCAN+rVV10 in our DFT code (PAW, 480 eV, dipole correction) relaxed up to 6 Å on each side of the interface, and the same atoms of each slab alone, for up to three pairs of endings. The values are those of the pair with the highest work of separation less the cost of its two cuts, which is the potential's less what the bare slabs gain in DFT. Band edges are those of the unstrained bulk crystals in HSE06, plus any spin–orbit shift from r²SCAN in VASP, lined up by the atoms' potentials in each slab's middle, and followed to the interface along any field there.", "check_against_measurements": {"summary": "The valence offsets were compared with published measurements on 103 pairs, whatever face was measured, and the conduction offsets on 40, many of them derived from measured gaps. They were 0.91 and 0.93 eV off (root mean square). Half of the valence offsets were within 0.38 eV, but 19 missed by over 1 eV, and the worst by 3.9 eV. Sorted afterwards, those with a face that is said to be made neutral by a partly filled plane, or with a warning of a field, did no better than predicting no change, and those with a gap of over 6 eV were about 1.2 eV off. The work and the dipole are unchecked. About a fifth of the library was added after this comparison: most of its magnets, ordered alloys and semimetals, every crystal of over 24 atoms, and those with Pr, Nd or a noble gas.", "properties": {"valence offset": {"bar": "missed, with a mean error in a change of 0.92 eV, against a bar of 0.35 and 1.76 for predicting no change", "least_change_taken_as_resolved": "0.95 eV"}, "conduction offset": {"bar": "missed, with a mean error in a change of 0.70 eV, against a bar of 0.35 and 1.42 for predicting no change", "least_change_taken_as_resolved": "0.95 eV"}}}, "known_limit": "Our DFT code often warns that a k-mesh, which is shifted off Γ, lacks the crystal's symmetry. For 107 bulk crystals with that warning, the HSE06 gaps were within 0.1 eV of VASP's. Its effect on the slabs is untested.", "warnings": ["Only those faces of BeAl₂O₄ that have small cells were tried, so it may have one of lower energy.", "Nothing tests how far the two crystals would react in time, or whether this interface could be grown. Other faces, endings or oxygen contents can give very different values."], "caution": "Some of these results are doubtful; see the notes after them.", "substrate": {"formula": "LaNbO4", "space_group": "C2/c", "lattice_lengths_A": [7.321, 11.467, 5.193], "face": "(010)", "cells_in_the_ending": 1, "outer_planes_before_relaxing": "O₂, La at 0.9 Å, Nb at 1.2 Å, O₂ at 2.0 Å", "on_the_relaxed_bare_face": "each element's outermost atom lies at a depth of 0.0 Å for O, 0.9 Å for La and 1.1 Å for Nb", "hse06_gap_eV": 5.26, "r2scan_rvv10_gap_without_spin_orbit_coupling_eV": 4.21, "spin_orbit_coupling_included": true, "bare_ionisation_energy_eV": 7.88, "bare_electron_affinity_eV": 2.62}, "film": {"formula": "BeAl2O4", "space_group": "Pnma", "lattice_lengths_A": [9.377, 5.46, 4.415], "face": "(101)", "cells_in_the_ending": 1, "outer_planes_before_relaxing": "Be, O₂ at 0.4 Å, BeAl₂O₂ at 0.9 Å, O₂ at 1.5 Å (the cut goes through a plane of Be₂O₂, and leaves it partly filled, with Be)", "on_the_relaxed_bare_face": "each element's outermost atom lies at a depth of 0.0 Å for Be, 0.3 Å for O and 1.1 Å for Al", "note": "The lattice lengths are the unstrained crystal's, and the bare levels the strained film's.", "hse06_gap_eV": 8.41, "r2scan_rvv10_gap_without_spin_orbit_coupling_eV": 7.38, "spin_orbit_coupling_included": false, "bare_ionisation_energy_eV": 8.08, "bare_electron_affinity_eV": -0.33}, "fit": "1 cell of BeAl₂O₄(101) on 2 of LaNbO₄(010), with [010] along [101], in 57.6 Å² and 236 atoms; the film is strained by +4.7% and −2.9% in the plane and −0.1% along its normal", "values": {"valence_offset_eV": 0.78, "conduction_offset_eV": 3.92, "work_of_separation_J_per_m2": 1.92, "shortest_distance_across_A": 1.59, "interface_dipole_eV": 0.97, "alignment": "staggered (type II), with the lower conduction edge in LaNbO₄ and the higher valence edge in BeAl₂O₄"}, "standard_errors": {}, "definitions": {"valence_offset_eV": "The film's valence edge less the substrate's.", "conduction_offset_eV": "The film's conduction edge less the substrate's.", "work_of_separation_J_per_m2": "The energy to part the interface into two relaxed slabs, with the film still strained.", "shortest_distance_across_A": "The shortest distance between an atom of the substrate and one of the film.", "interface_dipole_eV": "How far joining raises the film's levels against the substrate's, from where a common vacuum level puts them."}, "search": ["the learned potential PET-MAD, with D3's dispersion, relaxed 32 placings, and has a work of separation of 1.93 J/m² for this one", "LaNbO₄ ends, before relaxing and in one cell of its face, in O₂, La at 0.9 Å, Nb at 1.2 Å, O₂ at 2.0 Å", "BeAl₂O₄ ends, before relaxing and in one cell of its face, in Be, O₂ at 0.4 Å, BeAl₂O₂ at 0.9 Å, O₂ at 1.5 Å (the cut goes through a plane of Be₂O₂, and leaves it partly filled, with Be)"], "other_endings": [], "bonding": "shortest distance across 1.59 Å (Be–O, the film's atom first); contacts within 1.17 times their covalent radii and 0.7 Å of both atoms' shortest: Be–O 3.5 per nm² at 1.59–1.65 Å, Al–O 3.5 per nm² at 1.88–1.92 Å, O–La 5.2 per nm² at 2.26–2.42 Å", "structure": {"cell_A": [[0.408, 5.542, 0.0], [-10.385, 0.0, 0.0], [0.0, 0.0, 56.0]], "symbols": "O O La Nb O O O O Nb La O O O O La Nb O O O O Nb La O O O O La Nb O O O O Nb La O O O O La Nb O O O O Nb La O O O O La Nb O O O O Nb La O O O O La Nb O O O O Nb La O O O O La Nb O O O O Nb La O O O O La Nb O O O O Nb La O O Be O O Be O O Al Al O O O O Al Al Al Al O O O O Al Al O O Be O O Be Be O O Be O O Al Al O O O O Al Al Al Al O O O O Al Al O O Be O O Be Be O O Be O O Al Al O O O O Al Al Al Al O O O O Al Al O O Be O O Be Be O O Be O O Al Al O O O O Al Al Al Al O O O O Al Al O O Be O O Be Be O O Be O O Al Al O O O O Al Al Al Al O O O O Al Al O O Be O O Be", "substrate_atoms": 96, "positions_from_the_learned_potential_A": [[0.07, 4.47, 6.7], [-2.26, 1.09, 6.7], [-3.69, 2.78, 7.58], [-1.3, 0.01, 7.81], [-2.13, 4.28, 8.6], [-0.05, 1.27, 8.6], [-2.73, 1.34, 9.41], [-4.65, 4.21, 9.41], [-3.89, 0.0, 10.17], [-1.09, 2.77, 10.5], [-5.08, 0.82, 11.34], [-2.31, 4.72, 11.34], [-2.51, 1.94, 12.38], [-4.87, 3.6, 12.38], [-1.3, 0.0, 13.25], [-3.69, 2.77, 13.55], [-4.82, 1.46, 14.37], [-2.56, 4.08, 14.37], [0.04, 4.08, 15.11], [-2.23, 1.46, 15.11], [-1.09, 2.77, 15.92], [-3.49, 5.54, 16.22], [-2.27, 3.6, 17.09], [0.08, 1.94, 17.09], [0.29, 4.71, 18.12], [-2.48, 0.83, 18.12], [-3.69, 2.77, 18.98], [-1.3, 0.0, 19.28], [-2.02, 4.23, 20.1], [-0.16, 1.31, 20.1], [-2.76, 1.31, 20.84], [-4.62, 4.23, 20.84], [-3.49, 5.54, 21.66], [-1.09, 2.77, 21.96], [-5.07, 0.83, 22.82], [-2.31, 4.71, 22.82], [-2.5, 2.01, 23.92], [-4.84, 3.58, 23.88], [-1.26, 0.04, 24.68], [-3.67, 2.83, 25.11], [-4.93, 1.51, 25.84], [-2.44, 4.18, 25.9], [-10.04, 4.08, 26.3], [-2.47, 1.74, 26.59], [-1.07, 3.01, 27.12], [-3.82, 0.19, 27.84], [-1.2, 4.67, 28.28], [-0.7, 2.08, 28.6], [-5.12, 4.47, 6.7], [-7.45, 1.09, 6.7], [-8.89, 2.78, 7.58], [-6.49, 0.01, 7.81], [-7.32, 4.28, 8.6], [-5.24, 1.27, 8.6], [-7.92, 1.34, 9.41], [-9.84, 4.21, 9.41], [-9.09, 0.0, 10.17], [-6.29, 2.77, 10.5], [-10.27, 0.82, 11.34], [-7.5, 4.72, 11.34], [-7.71, 1.94, 12.38], [-10.06, 3.6, 12.38], [-6.49, 0.0, 13.25], [-8.88, 2.77, 13.55], [-10.02, 1.46, 14.37], [-7.75, 4.08, 14.37], [-5.15, 4.08, 15.11], [-7.42, 1.46, 15.11], [-6.29, 2.77, 15.92], [-8.68, 5.54, 16.22], [-7.46, 3.6, 17.09], [-5.11, 1.94, 17.09], [-4.91, 4.71, 18.12], [-7.67, 0.83, 18.12], [-8.88, 2.77, 18.98], [-6.49, 0.0, 19.28], [-7.22, 4.23, 20.1], [-5.36, 1.31, 20.1], [-7.95, 1.31, 20.84], [-9.81, 4.23, 20.84], [-8.68, 5.54, 21.66], [-6.29, 2.77, 21.96], [-10.26, 0.83, 22.82], [-7.5, 4.71, 22.82], [-7.77, 1.85, 23.78], [-10.03, 3.57, 23.78], [-6.09, 5.52, 24.69], [-8.89, 2.73, 24.99], [-10.24, 1.62, 25.95], [-7.5, 3.86, 25.65], [-4.97, 4.02, 26.61], [-7.6, 1.35, 26.46], [-6.31, 2.67, 27.09], [-8.96, 5.44, 28.01], [-7.46, 3.54, 28.22], [-5.54, 1.8, 28.6], [-5.06, 5.22, 49.3], [-4.6, 0.9, 49.01], [-4.26, 3.99, 48.96], [-1.67, 2.55, 48.58], [-0.13, 2.44, 48.62], [-9.76, 5.21, 48.56], [-8.06, 5.15, 48.04], [-2.99, 5.29, 48.24], [-6.34, 5.24, 48.31], [-6.57, 2.52, 47.77], [-2.18, 1.22, 47.81], [-1.88, 3.95, 47.89], [-5.49, 1.16, 47.39], [-0.26, 1.07, 47.44], [-0.05, 3.86, 47.46], [-5.29, 3.78, 47.41], [-8.79, 0.94, 46.86], [-8.59, 3.88, 46.85], [-4.1, 5.23, 46.78], [-4.3, 2.42, 46.56], [-7.68, 2.4, 46.26], [-2.51, 2.36, 46.14], [-0.61, 2.45, 46.14], [-0.11, 5.24, 46.06], [-8.88, 5.21, 45.86], [-6.37, 1.2, 45.63], [-6.15, 3.84, 45.66], [-3.39, 5.17, 45.4], [-5.35, 2.49, 45.24], [-2.73, 0.9, 45.02], [-2.55, 3.84, 45.02], [0.08, 2.48, 44.72], [-8.62, 2.43, 44.63], [-8.15, 5.21, 44.51], [-6.18, 5.25, 44.47], [-0.95, 5.26, 44.39], [-4.36, 5.25, 44.09], [-4.69, 2.46, 43.81], [-0.29, 1.2, 43.7], [-0.09, 3.78, 43.71], [-3.62, 1.06, 43.33], [-8.81, 1.06, 43.33], [-8.61, 3.83, 43.33], [-3.42, 3.83, 43.33], [-6.95, 0.91, 42.95], [-6.74, 3.87, 42.94], [-2.14, 5.19, 42.85], [-2.47, 2.4, 42.57], [-5.88, 2.38, 42.28], [-0.64, 2.42, 42.21], [-9.08, 2.44, 42.12], [-8.59, 5.22, 42.03], [-6.91, 5.18, 41.97], [-4.51, 1.19, 41.65], [-4.28, 3.81, 41.66], [-1.46, 5.18, 41.44], [-3.49, 2.47, 41.23], [-0.84, 0.92, 41.03], [-0.66, 3.85, 41.01], [-8.42, 2.47, 40.71], [-6.74, 2.43, 40.64], [-6.25, 5.21, 40.55], [-4.3, 5.23, 40.46], [-9.46, 5.27, 40.39], [-2.48, 5.25, 40.1], [-2.81, 2.46, 39.82], [-8.79, 1.2, 39.72], [-8.59, 3.78, 39.73], [-1.74, 1.06, 39.34], [-6.93, 1.06, 39.34], [-6.72, 3.83, 39.34], [-1.53, 3.83, 39.34], [-5.07, 0.91, 38.97], [-4.86, 3.87, 38.96], [-0.25, 5.19, 38.86], [-0.58, 2.4, 38.59], [-3.99, 2.38, 38.29], [-9.14, 2.42, 38.22], [-7.19, 2.44, 38.14], [-6.71, 5.22, 38.04], [-5.02, 5.18, 37.98], [-2.63, 1.19, 37.66], [-2.4, 3.81, 37.67], [-9.96, 5.18, 37.45], [-1.6, 2.47, 37.24], [-9.34, 0.92, 37.04], [-9.16, 3.85, 37.03], [-6.54, 2.47, 36.72], [-4.86, 2.43, 36.65], [-4.37, 5.21, 36.56], [-2.42, 5.23, 36.47], [-7.57, 5.27, 36.4], [-0.6, 5.25, 36.11], [-0.93, 2.46, 35.84], [-6.9, 1.2, 35.73], [-6.7, 3.78, 35.74], [-10.24, 1.06, 35.35], [-5.04, 1.06, 35.35], [-4.84, 3.83, 35.35], [-10.03, 3.83, 35.35], [-3.18, 0.91, 34.98], [-2.98, 3.87, 34.97], [-8.75, 5.19, 34.87], [-9.08, 2.4, 34.6], [-2.11, 2.38, 34.29], [-7.26, 2.44, 34.24], [-5.29, 2.44, 34.15], [-4.82, 5.21, 34.04], [-3.14, 5.17, 33.97], [-0.76, 1.21, 33.67], [-0.52, 3.81, 33.68], [-8.07, 5.23, 33.48], [-10.1, 2.47, 33.28], [-7.44, 0.95, 33.08], [-7.27, 3.89, 33.09], [-4.62, 2.43, 32.75], [-2.97, 2.39, 32.64], [-2.47, 5.19, 32.54], [-0.54, 5.25, 32.49], [-5.73, 5.23, 32.38], [-9.11, 5.31, 32.19], [-9.39, 2.45, 31.9], [-5.03, 1.14, 31.75], [-4.85, 3.73, 31.73], [-8.24, 1.1, 31.38], [-3.13, 1.02, 31.29], [-2.99, 3.76, 31.3], [-8.14, 3.94, 31.43], [-1.26, 0.78, 30.87], [-1.19, 3.71, 30.91], [-6.88, 5.21, 30.92], [-7.13, 2.54, 30.67], [-0.13, 2.36, 30.38], [-5.34, 2.38, 30.42], [-3.52, 2.39, 30.11], [-3.01, 5.19, 30.06], [-1.34, 4.95, 29.91], [-9.01, 1.38, 29.69], [-9.22, 3.87, 29.85], [-8.17, 2.77, 29.43]], "relaxed_positions_A": [[0.07, 4.47, 6.7], [-2.26, 1.09, 6.7], [-3.69, 2.78, 7.58], [-1.3, 0.01, 7.81], [-2.13, 4.28, 8.6], [-0.05, 1.27, 8.6], [-2.73, 1.34, 9.41], [-4.65, 4.21, 9.41], [-3.89, 0.0, 10.17], [-1.09, 2.77, 10.5], [-5.08, 0.82, 11.34], [-2.31, 4.72, 11.34], [-2.51, 1.94, 12.38], [-4.87, 3.6, 12.38], [-1.3, 0.0, 13.25], [-3.69, 2.77, 13.55], [-4.82, 1.46, 14.37], [-2.56, 4.08, 14.37], [0.04, 4.08, 15.11], [-2.23, 1.46, 15.11], [-1.09, 2.77, 15.92], [-3.49, 5.54, 16.22], [-2.27, 3.6, 17.09], [0.08, 1.94, 17.09], [0.29, 4.71, 18.12], [-2.48, 0.83, 18.12], [-3.69, 2.77, 18.98], [-1.3, 0.0, 19.28], [-2.02, 4.23, 20.1], [-0.16, 1.31, 20.1], [-2.76, 1.31, 20.84], [-4.62, 4.23, 20.84], [-3.49, 5.54, 21.66], [-1.09, 2.77, 21.96], [-5.07, 0.83, 22.82], [-2.31, 4.71, 22.82], [-2.51, 2.0, 23.93], [-4.84, 3.59, 23.89], [-1.26, 0.04, 24.68], [-3.68, 2.82, 25.12], [-4.94, 1.51, 25.85], [-2.43, 4.18, 25.9], [-10.03, 4.08, 26.32], [-2.48, 1.73, 26.61], [-1.07, 3.01, 27.13], [-3.84, 0.17, 27.85], [-1.2, 4.66, 28.29], [-0.68, 2.08, 28.61], [-5.12, 4.47, 6.7], [-7.45, 1.09, 6.7], [-8.89, 2.78, 7.58], [-6.49, 0.01, 7.81], [-7.32, 4.28, 8.6], [-5.24, 1.27, 8.6], [-7.92, 1.34, 9.41], [-9.84, 4.21, 9.41], [-9.09, 0.0, 10.17], [-6.29, 2.77, 10.5], [-10.27, 0.82, 11.34], [-7.5, 4.72, 11.34], [-7.71, 1.94, 12.38], [-10.06, 3.6, 12.38], [-6.49, 0.0, 13.25], [-8.88, 2.77, 13.55], [-10.02, 1.46, 14.37], [-7.75, 4.08, 14.37], [-5.15, 4.08, 15.11], [-7.42, 1.46, 15.11], [-6.29, 2.77, 15.92], [-8.68, 5.54, 16.22], [-7.46, 3.6, 17.09], [-5.11, 1.94, 17.09], [-4.91, 4.71, 18.12], [-7.67, 0.83, 18.12], [-8.88, 2.77, 18.98], [-6.49, 0.0, 19.28], [-7.22, 4.23, 20.1], [-5.36, 1.31, 20.1], [-7.95, 1.31, 20.84], [-9.81, 4.23, 20.84], [-8.68, 5.54, 21.66], [-6.29, 2.77, 21.96], [-10.26, 0.83, 22.82], [-7.5, 4.71, 22.82], [-7.78, 1.84, 23.77], [-10.03, 3.58, 23.78], [-6.1, 5.52, 24.71], [-8.9, 2.72, 24.99], [-10.25, 1.61, 25.95], [-7.49, 3.83, 25.65], [-4.97, 4.03, 26.63], [-7.6, 1.34, 26.48], [-6.32, 2.67, 27.09], [-8.97, 5.44, 28.04], [-7.45, 3.55, 28.24], [-5.54, 1.81, 28.61], [-5.06, 5.22, 49.32], [-4.59, 0.9, 49.03], [-4.25, 3.99, 48.98], [-1.66, 2.55, 48.6], [-0.12, 2.44, 48.64], [-9.75, 5.21, 48.58], [-8.05, 5.15, 48.06], [-2.98, 5.3, 48.26], [-6.33, 5.24, 48.33], [-6.56, 2.52, 47.79], [-2.17, 1.23, 47.83], [-1.87, 3.95, 47.91], [-5.49, 1.17, 47.41], [-0.25, 1.07, 47.46], [-0.05, 3.86, 47.48], [-5.28, 3.79, 47.43], [-8.79, 0.95, 46.88], [-8.59, 3.89, 46.87], [-4.09, 5.24, 46.8], [-4.29, 2.43, 46.58], [-7.67, 2.4, 46.28], [-2.5, 2.37, 46.16], [-0.6, 2.46, 46.16], [-0.1, 5.25, 46.08], [-8.88, 5.21, 45.88], [-6.36, 1.21, 45.65], [-6.14, 3.84, 45.68], [-3.38, 5.18, 45.42], [-5.34, 2.5, 45.26], [-2.72, 0.9, 45.04], [-2.54, 3.85, 45.04], [0.09, 2.49, 44.74], [-8.61, 2.44, 44.65], [-8.14, 5.22, 44.53], [-6.17, 5.25, 44.49], [-0.95, 5.27, 44.41], [-4.36, 5.26, 44.11], [-4.69, 2.47, 43.83], [-0.28, 1.2, 43.72], [-0.08, 3.79, 43.73], [-3.61, 1.06, 43.35], [-8.8, 1.06, 43.35], [-8.6, 3.83, 43.35], [-3.41, 3.83, 43.35], [-6.94, 0.92, 42.97], [-6.74, 3.87, 42.96], [-2.13, 5.2, 42.87], [-2.46, 2.41, 42.59], [-5.87, 2.38, 42.3], [-0.64, 2.43, 42.23], [-9.07, 2.44, 42.14], [-8.58, 5.22, 42.05], [-6.9, 5.18, 41.99], [-4.5, 1.2, 41.67], [-4.28, 3.81, 41.68], [-1.45, 5.19, 41.46], [-3.48, 2.47, 41.25], [-0.83, 0.92, 41.05], [-0.65, 3.85, 41.03], [-8.42, 2.48, 40.73], [-6.73, 2.44, 40.66], [-6.25, 5.22, 40.57], [-4.3, 5.23, 40.48], [-9.45, 5.28, 40.41], [-2.47, 5.26, 40.12], [-2.8, 2.47, 39.84], [-8.78, 1.2, 39.74], [-8.58, 3.79, 39.75], [-1.73, 1.06, 39.36], [-6.92, 1.06, 39.36], [-6.72, 3.83, 39.36], [-1.52, 3.83, 39.36], [-5.06, 0.92, 38.99], [-4.85, 3.87, 38.98], [-0.24, 5.2, 38.88], [-0.57, 2.41, 38.61], [-3.98, 2.38, 38.31], [-9.14, 2.43, 38.24], [-7.18, 2.44, 38.16], [-6.7, 5.22, 38.06], [-5.02, 5.18, 38.0], [-2.62, 1.2, 37.68], [-2.39, 3.81, 37.69], [-9.95, 5.19, 37.47], [-1.6, 2.47, 37.26], [-9.33, 0.92, 37.06], [-9.15, 3.85, 37.05], [-6.53, 2.48, 36.74], [-4.85, 2.44, 36.67], [-4.36, 5.22, 36.58], [-2.41, 5.23, 36.49], [-7.56, 5.28, 36.42], [-0.59, 5.26, 36.13], [-0.92, 2.47, 35.86], [-6.9, 1.2, 35.75], [-6.69, 3.79, 35.76], [-10.23, 1.06, 35.37], [-5.04, 1.06, 35.37], [-4.83, 3.83, 35.37], [-10.02, 3.83, 35.37], [-3.18, 0.92, 35.0], [-2.97, 3.87, 34.99], [-8.74, 5.2, 34.89], [-9.07, 2.41, 34.62], [-2.11, 2.38, 34.32], [-7.25, 2.45, 34.26], [-5.29, 2.44, 34.17], [-4.81, 5.22, 34.05], [-3.13, 5.17, 33.99], [-0.75, 1.21, 33.68], [-0.51, 3.82, 33.69], [-8.06, 5.24, 33.5], [-10.09, 2.48, 33.29], [-7.43, 0.96, 33.1], [-7.25, 3.89, 33.1], [-4.62, 2.43, 32.76], [-2.97, 2.39, 32.66], [-2.47, 5.19, 32.55], [-0.53, 5.26, 32.51], [-5.72, 5.23, 32.41], [-9.1, 5.31, 32.2], [-9.38, 2.46, 31.91], [-5.02, 1.14, 31.76], [-4.84, 3.73, 31.74], [-8.23, 1.11, 31.4], [-3.12, 1.02, 31.31], [-2.98, 3.76, 31.32], [-8.13, 3.95, 31.44], [-1.25, 0.79, 30.88], [-1.18, 3.72, 30.92], [-6.87, 5.22, 30.94], [-7.12, 2.55, 30.68], [-0.12, 2.37, 30.39], [-5.34, 2.38, 30.43], [-3.51, 2.39, 30.12], [-3.0, 5.19, 30.07], [-1.34, 4.95, 29.91], [-9.0, 1.38, 29.7], [-9.21, 3.87, 29.87], [-8.15, 2.77, 29.44]], "largest_force_eV_per_A": 0.07}, "notes_on_the_results": {"warnings": ["BeAl₂O₄'s bare levels, and so the dipole, are those of its partly filled plane, and may be far from a real surface's. So may the line-up, where the crystals hardly bond.", "The joined cell has rearranged, moving an atom of O in LaNbO₄ by 1.5 Å, and another search could end elsewhere."]}, "run_times": ["structure search with the learned potential PET-MAD and D3 (236 atoms): 821 s on 16 vCPUs (AMD EPYC).", "r²SCAN+rVV10 potentials and edges of a bulk crystal in our DFT code, 2 runs (12 to 28 atoms): 4 to 7 s each on 16 vCPUs (AMD EPYC).", "HSE06 band edges of a bulk crystal in our DFT code, 2 runs (12 to 28 atoms): 11 to 18 s each on 16 vCPUs (AMD EPYC, Intel Xeon).", "r²SCAN+rVV10 relaxation of a slab in our DFT code, 3 runs (96 to 236 atoms): 67 to 574 s each on 16 vCPUs (AMD EPYC, Intel Xeon).", "r²SCAN+rVV10 single point of a slab in our DFT code, 3 runs (96 to 236 atoms): 59 to 196 s each on 16 vCPUs (Intel Xeon)."]}